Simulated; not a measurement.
{"property": "segregation of a dopant, solute or vacancy to a planar fault", "host": "Ir", "host_structure": "fcc", "fault": "top of the slip by 1/6[1 1 -2] on (1 1 1)", "guest": "Ca on a site of Ir", "series": ["Guests on sites of Ir at the top of the slip by 1/6[1 1 -2] on (1 1 1) in fcc Ir"], "definition": "A segregation energy is that of the cell with the guest at a site, less that with it at the reference, 10.0 Å from the fault's middle. A negative one means that the fault binds the guest. The crystal has slipped by 0.58 of the vector, where its energy is highest, so a negative one lowers the barrier to slip.", "method": "r²SCAN, with plane waves and PAW, in a fixed periodic cell of 120 sites, in which the faults lie 22 Å apart and the guest 9.4 Å from its images. The learned potential PET-MAD, which knows no charge, relaxed 15 starts, with the guest or its neighbours pushed off each site. r²SCAN relaxed every atom, from each ideal site, keeping each start's symmetry, with each atomic plane's centre held sideways. The plane waves faded out smoothly about a cutoff of 570 eV, with Gaussian smearing of 0.2 eV, and energies are taken to zero width. It was relaxed on 4×4×1 k-points, and its energy is on 7×7×2. The DFT code's search for lower electronic states ran on each final structure, on the coarser mesh, and included magnetic ones. PBEsol and RPBE repeated the main sites as single points on r²SCAN's structures, at 330 and 330 eV. The structures were scaled by 0.996 for PBEsol and 1.011 for RPBE, which brings the pure host to that functional's own volume. There is no spin–orbit coupling, and no vibration or temperature. Neighbours are listed out to 3.32 Å, or to 1.22 times the nearest one's distance if that is more.", "known_errors": "These segregation energies haven't been checked against measurements. Wider or longer cells, or denser k-meshes, moved the energies of ten substitutional solutes in nonmagnetic elemental metals by 0.005 eV (5%) on average, and at most by 0.02. Larger cells weren't tried in compounds. A search with three times the starts and no symmetry changed one of 13 cases drawn at random, none of them an interstitial, by over 0.01 eV. That was Ni in TiN, by 0.06, which can leave its site in several directions. A metal's expansion is an estimate, corrected by the finer mesh's stress and a guessed stiffness, and can differ by 0.05 Å from its relaxed structure's.", "segregation_energy_on_the_site_nearest_the_fault's_middle_eV": {"r2SCAN": -0.416, "PBEsol": -0.387, "RPBE": -0.388}, "agreement": "The methods agree on the sign. They span 0.029, or 7% of their mean size.", "sites": [{"height_ang": -1.16, "segregation_energy_eV": {"r2SCAN": -0.416, "PBEsol": -0.387, "RPBE": -0.388}, "r2SCAN": {"without_the_guest": {"neighbours_ang": "2 Ir at 2.695, 3 Ir at 2.707, 6 Ir at 2.719, 1 Ir at 3.220", "bader_charge_e": -0.02}, "neighbours_ang": "2 Ir at 2.729, 4 Ir at 2.777, 2 Ir at 2.787, 2 Ir at 2.831, 1 Ir at 2.858, 1 Ir at 3.093, 1 Ir at 3.248", "move_off_the_site_ang": 0.13, "bader_charge_e": 1.22, "segregation_on_the_coarser_mesh_eV": -0.396}}, {"height_ang": -3.37, "segregation_energy_eV": {"r2SCAN": -0.115, "PBEsol": -0.082, "RPBE": -0.086}, "r2SCAN": {"without_the_guest": {"neighbours_ang": "3 Ir at 2.707, 9 Ir at 2.718", "bader_charge_e": 0.02}, "neighbours_ang": "6 Ir at 2.760, 2 Ir at 2.763, 1 Ir at 2.776, 3 Ir at 2.804", "move_off_the_site_ang": 0.04, "bader_charge_e": 1.2, "segregation_on_the_coarser_mesh_eV": -0.111}}, {"height_ang": -5.58, "segregation_energy_eV": {"r2SCAN": 0.096}, "r2SCAN": {"without_the_guest": {"neighbours_ang": "12 Ir at 2.718", "bader_charge_e": 0.0}, "neighbours_ang": "6 Ir at 2.761, 3 Ir at 2.777, 2 Ir at 2.782, 1 Ir at 2.788", "move_off_the_site_ang": 0.01, "bader_charge_e": 1.2, "segregation_on_the_coarser_mesh_eV": 0.093}}, {"height_ang": -7.8, "segregation_energy_eV": {"r2SCAN": 0.023}, "r2SCAN": {"without_the_guest": {"neighbours_ang": "12 Ir at 2.719", "bader_charge_e": 0.0}, "neighbours_ang": "6 Ir at 2.763, 6 Ir at 2.781", "move_off_the_site_ang": 0.0, "bader_charge_e": 1.2, "segregation_on_the_coarser_mesh_eV": 0.024}}, {"height_ang": -10.02, "role": "the reference", "stands_at_eV": 0.0, "r2SCAN": {"without_the_guest": {"neighbours_ang": "12 Ir at 2.719", "bader_charge_e": 0.0}, "neighbours_ang": "6 Ir at 2.762, 6 Ir at 2.781", "move_off_the_site_ang": 0.0, "bader_charge_e": 1.2}}], "change_in_the_fault's_energy_for_each_percent_of_those_sites_mJ_per_m2": {"about": "It's an estimate for dilute guests spread at random, with no segregation. One part sums the energies on the 6 atomic planes of Ir nearest the fault, and is uncertain by about 3.5, from the reference alone. The other is from the fault's own stress, as each per cent changes the lattice by +0.135%, taken as alike along all axes.", "r2SCAN": -21.9, "its_parts": {"from_the_sites": -21.8, "from_the_lattice": -0.1}}, "relaxation_volume_at_the_reference_from_the_cell's_pressure_r2SCAN_ang3": 5.8, "clean_fault_r2SCAN": {"energy_mJ_per_m2": 730, "expansion_along_the_normal_ang": 0.07, "volume_for_each_site_ang3": 14.26}, "perfect_crystal_r2SCAN": {"space_group": "Fm-3m (225)", "unstrained_cell_to_which_the_indices_refer": {"a_ang": 3.845, "b_ang": 3.845, "c_ang": 3.845, "alpha": 90.0, "beta": 90.0, "gamma": 90.0}, "bulk_modulus_at_fixed_shape_and_sites_GPa": 377}, "structures_r2SCAN": {"about": "The atoms are those nearest the guest, in Å from it, with z along the fault's normal.", "cell_ang": [[8.157, -4.709, 0.0], [0.0, 9.419, 0.0], [-0.571, 1.24, 22.269]], "at_a_height_of_-1.16_ang": ["Ca 0.000 0.000 0.000", "Ir 0.838 -1.194 2.307", "Ir -0.615 1.324 2.307", "Ir 1.370 -2.411 -0.117", "Ir -1.404 2.392 -0.117", "Ir 1.381 2.405 -0.141", "Ir 2.773 -0.007 -0.142", "Ir -1.389 -2.412 -0.144", "Ir -2.785 0.004 -0.146", "Ir -0.007 1.583 -2.347", "Ir 1.367 -0.797 -2.348", "Ir -1.385 -0.799 -2.369", "Ir -1.917 -1.106 2.161", "Ir 2.093 1.209 2.170", "Ir 2.694 1.556 -2.327", "Ir -0.004 -3.124 -2.318", "Ir -2.707 1.559 -2.319", "Ir -0.576 -3.460 2.192", "Ir -3.284 1.232 2.192", "Ir 3.494 -1.104 2.196", "Ir 0.791 3.579 2.196", "Ir -0.577 -0.334 4.402", "Ir 2.140 -3.486 2.207", "Ir -1.950 3.595 2.208", "Ir -0.006 4.697 -0.134", "Ir 4.065 -2.354 -0.132", "Ir 4.072 2.351 -0.134", "Ir -1.363 3.920 -2.342", "Ir 2.712 -3.141 -2.342", "Ir 4.073 -0.793 -2.348"], "at_the_reference": ["Ca 0.000 0.000 0.000", "Ir 1.380 2.391 -0.001", "Ir 2.762 0.000 -0.002", "Ir -1.382 -2.392 0.000", "Ir 1.382 -2.393 0.001", "Ir -2.763 0.000 0.000", "Ir -1.382 2.393 -0.001", "Ir -0.001 -1.602 2.271", "Ir 1.388 0.802 2.272", "Ir 1.387 -0.800 -2.274", "Ir -1.388 0.799 2.273", "Ir -1.387 -0.801 -2.273", "Ir 0.000 1.601 -2.273", "Ir -2.704 -1.561 2.209", "Ir 2.703 -1.561 2.209", "Ir -0.001 3.122 2.208", "Ir 2.704 1.561 -2.210", "Ir -0.001 -3.122 -2.210", "Ir -2.703 1.560 -2.211", "Ir 4.078 2.355 0.000", "Ir 0.000 4.709 -0.001", "Ir 4.078 -2.354 -0.001", "Ir -4.079 0.787 2.224", "Ir 2.720 3.139 2.226", "Ir -2.722 3.139 2.226", "Ir 4.079 -0.787 -2.228", "Ir 1.359 -3.927 2.226", "Ir 2.721 -3.140 -2.228", "Ir -2.721 -3.140 -2.228", "Ir -1.359 3.926 -2.228"]}, "run_times": ["r²SCAN relaxation of the perfect crystal, in the DFT code (1 atoms): 14 s on 8 vCPUs (AMD EPYC).", "r²SCAN single points of the perfect crystal, in the DFT code (10 atoms): 239 s on 8 vCPUs (AMD EPYC).", "r²SCAN relaxations and single points along a slip, in the DFT code, 2 runs (10 atoms): 245 to 1,993 s each on 16 vCPUs (AMD EPYC).", "a search of a guest's sites and forms on the learned potential PET-MAD (120 atoms): 39 s on 16 vCPUs (AMD EPYC).", "r²SCAN runs of the wide cell without a guest, in the DFT code, 2 runs (120 atoms): 385 to 1,418 s each on 16 vCPUs (AMD EPYC, Intel Xeon).", "r²SCAN relaxation and single point of a guest at one site, in the DFT code, 5 runs (120 atoms): 1,139 to 4,247 s each on 32 vCPUs (AMD EPYC, Intel Xeon).", "PBEsol search for the perfect crystal's volume, in the DFT code (1 atoms): 5 s on 8 vCPUs (AMD EPYC).", "PBEsol single points on r²SCAN's structures, in the DFT code, 3 runs (120 atoms): 797 to 1,617 s each on 16 vCPUs (AMD EPYC, Intel Xeon).", "RPBE search for the perfect crystal's volume, in the DFT code (1 atoms): 4 s on 8 vCPUs (AMD EPYC).", "RPBE single points on r²SCAN's structures, in the DFT code, 3 runs (120 atoms): 691 to 2,073 s each on 16 vCPUs (AMD EPYC, Intel Xeon, Intel Xeon Platinum 8259CL)."]}